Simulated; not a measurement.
{"material": "Fm-3m ZrO₂(111) on R-3m LiRhO₂(0001)", "family": "junctions of semiconductors and insulators", "design": {"substrate": "LiRhO2", "film": "ZrO2 Fm-3m", "fit": 1}, "method": "One abrupt interface between two stoichiometric slabs in vacuum, at 0 K, with the film strained to the substrate. Indices are on the axes of each space group's standard setting. Each crystal was relaxed beforehand in r²SCAN+rVV10 in VASP. The learned potential PET-MAD ranked its faces and endings, and with D3 chose the arrangement, and but for magnetic metals and some other magnets set the film's thinning and inner displacements and each slab's far face, which DFT holds as they are. r²SCAN+rVV10 in our DFT code (PAW, 480 eV, dipole correction) relaxed up to 6 Å on each side of the interface, and the same atoms of each slab alone, for up to three pairs of endings. The values are those of the pair with the highest work of separation less the cost of its two cuts, which is the potential's less what the bare slabs gain in DFT. Band edges are those of the unstrained bulk crystals in HSE06, plus any spin–orbit shift from r²SCAN in VASP, lined up by the atoms' potentials in each slab's middle, and followed to the interface along any field there.", "check_against_measurements": {"summary": "The valence offsets were compared with published measurements on 103 pairs, whatever face was measured, and the conduction offsets on 40, many of them derived from measured gaps. They were 0.91 and 0.93 eV off (root mean square). Half of the valence offsets were within 0.38 eV, but 19 missed by over 1 eV, and the worst by 3.9 eV. Sorted afterwards, those with a face that is said to be made neutral by a partly filled plane, or with a warning of a field, did no better than predicting no change, and those with a gap of over 6 eV were about 1.2 eV off. The work and the dipole are unchecked. About a fifth of the library was added after this comparison: most of its magnets, ordered alloys and semimetals, every crystal of over 24 atoms, and those with Pr, Nd or a noble gas.", "properties": {"valence offset": {"bar": "missed, with a mean error in a change of 0.92 eV, against a bar of 0.35 and 1.76 for predicting no change", "least_change_taken_as_resolved": "0.95 eV"}, "conduction offset": {"bar": "missed, with a mean error in a change of 0.70 eV, against a bar of 0.35 and 1.42 for predicting no change", "least_change_taken_as_resolved": "0.95 eV"}}}, "known_limit": "Our DFT code often warns that a k-mesh, which is shifted off Γ, lacks the crystal's symmetry. For 107 bulk crystals with that warning, the HSE06 gaps were within 0.1 eV of VASP's. Its effect on the slabs is untested.", "warnings": ["Nothing tests how far the two crystals would react in time, or whether this interface could be grown. Other faces, endings or oxygen contents can give very different values."], "caution": "Some of these results are doubtful; see the notes after them.", "substrate": {"formula": "LiRhO2", "space_group": "R-3m", "lattice_lengths_A": [3.034, 3.034, 13.973], "face": "(0001)", "cells_in_the_ending": 2, "outer_planes_before_relaxing": "Li, O₂ at 1.2 Å, Rh₂ at 2.3 Å", "on_the_relaxed_bare_face": "each element's outermost atom lies at a depth of 0.0 Å for Li, 0.8 Å for O and 1.9 Å for Rh", "hse06_gap_eV": 3.38, "r2scan_rvv10_gap_without_spin_orbit_coupling_eV": 1.85, "spin_orbit_coupling_included": true, "bare_ionisation_energy_eV": 3.79, "bare_electron_affinity_eV": 0.41}, "film": {"formula": "ZrO2", "space_group": "Fm-3m", "lattice_lengths_A": [5.081, 5.081, 5.081], "face": "(111)", "cells_in_the_ending": 1, "outer_planes_before_relaxing": "O, Zr at 0.7 Å, O at 1.5 Å, O at 2.9 Å", "on_the_relaxed_bare_face": "each element's outermost atom lies at a depth of 0.0 Å for O and 0.8 Å for Zr", "note": "The lattice lengths are the unstrained crystal's, and the bare levels the strained film's.", "hse06_gap_eV": 5.0, "r2scan_rvv10_gap_without_spin_orbit_coupling_eV": 3.89, "spin_orbit_coupling_included": true, "bare_ionisation_energy_eV": 8.03, "bare_electron_affinity_eV": 3.04}, "fit": "3 cells of ZrO₂(111) on 4 of LiRhO₂(0001), with [11-2] along [2-1-10], in 31.9 Å² and 127 atoms; the film is strained by −2.5% and −2.5% in the plane and +2.9% along its normal", "values": {"valence_offset_eV": -3.55, "conduction_offset_eV": -1.94, "work_of_separation_J_per_m2": 0.61, "shortest_distance_across_A": 1.99, "interface_dipole_eV": 0.69, "alignment": "staggered (type II), with the lower conduction edge in ZrO₂ and the higher valence edge in LiRhO₂"}, "standard_errors": {}, "definitions": {"valence_offset_eV": "The film's valence edge less the substrate's.", "conduction_offset_eV": "The film's conduction edge less the substrate's.", "work_of_separation_J_per_m2": "The energy to part the interface into two relaxed slabs, with the film still strained.", "shortest_distance_across_A": "The shortest distance between an atom of the substrate and one of the film.", "interface_dipole_eV": "How far joining raises the film's levels against the substrate's, from where a common vacuum level puts them."}, "search": ["the learned potential PET-MAD, with D3's dispersion, relaxed 32 placings, and has a work of separation of 1.09 J/m² for this one", "LiRhO₂(0001) is made neutral by a partly filled outer plane, and ends, before relaxing and in 2 cells of its face, in Li, O₂ at 1.2 Å, Rh₂ at 2.3 Å", "ZrO₂ ends, before relaxing and in one cell of its face, in O, Zr at 0.7 Å, O at 1.5 Å, O at 2.9 Å"], "other_endings": [], "bonding": "shortest distance across 1.99 Å (O–Li, the film's atom first); contacts within 1.17 times their covalent radii and 0.7 Å of both atoms' shortest: O–Li 6.3 per nm² at 1.99–2.00 Å", "structure": {"cell_A": [[3.034, 5.256, 0.0], [-6.069, 0.0, 0.0], [0.0, 0.0, 53.76]], "symbols": "Li O O Rh Rh O O Li Li O O Rh Rh O O Li Li O O Rh Rh O O Li Li O O Rh Rh O O Li Li O O Rh Rh O O Li Li O O Rh Rh O O Li Li O O Rh Rh O O Li Li O O Rh Rh O O Li O Zr O O Zr O O Zr O O Zr O O Zr O O Zr O O Zr O O Zr O O Zr O O Zr O O Zr O O Zr O O Zr O O Zr O O Zr O O Zr O O Zr O O Zr O O Zr O O Zr O O Zr O", "substrate_atoms": 64, "positions_from_the_learned_potential_A": [[-3.03, 3.55, 7.13], [-1.52, 2.68, 7.91], [-3.04, 5.22, 7.98], [-3.04, 1.75, 9.0], [-1.52, 4.39, 9.07], [-1.52, 0.91, 10.1], [-3.04, 3.47, 10.13], [-1.51, 2.63, 11.35], [-3.03, 5.25, 11.36], [-3.03, 1.75, 12.58], [-1.52, 4.38, 12.58], [-1.52, 0.88, 13.67], [-3.03, 3.5, 13.67], [-3.03, 5.26, 14.75], [-1.52, 2.63, 14.75], [-3.03, 1.75, 16.0], [-1.52, 4.38, 16.0], [-1.52, 0.88, 17.24], [-3.03, 3.5, 17.24], [-3.03, 5.26, 18.32], [-1.52, 2.63, 18.32], [-1.52, 4.38, 19.41], [-3.03, 1.75, 19.41], [-1.52, 0.89, 20.67], [-3.05, 3.51, 20.69], [-3.04, 5.22, 21.88], [-1.52, 2.65, 21.84], [-1.52, 4.38, 22.98], [-3.04, 1.74, 22.93], [-3.06, 3.45, 24.06], [-1.52, 0.94, 23.99], [-1.53, 2.78, 25.03], [0.0, 3.55, 7.13], [1.52, 2.68, 7.91], [-0.0, 5.22, 7.98], [-0.0, 1.75, 9.0], [1.52, 4.39, 9.07], [-4.55, 0.91, 10.1], [-0.0, 3.47, 10.13], [-4.55, 2.63, 11.35], [0.01, 5.25, 11.36], [0.0, 1.75, 12.58], [1.52, 4.38, 12.58], [-4.55, 0.88, 13.67], [0.0, 3.5, 13.67], [0.0, 5.26, 14.75], [-4.55, 2.63, 14.75], [0.0, 1.75, 16.0], [1.52, 4.38, 16.0], [-4.55, 0.88, 17.24], [0.0, 3.5, 17.24], [0.0, 5.26, 18.32], [-4.55, 2.63, 18.32], [1.52, 4.38, 19.41], [0.0, 1.75, 19.41], [-4.55, 0.88, 20.67], [0.01, 3.5, 20.69], [-0.0, 5.22, 21.88], [1.52, 2.67, 21.84], [1.51, 4.39, 23.01], [-0.0, 1.74, 22.92], [0.01, 3.45, 24.05], [-4.55, 0.89, 23.96], [-4.58, 2.43, 25.02], [-2.43, 1.72, 46.63], [-3.45, 3.46, 45.78], [-4.46, 1.71, 45.01], [-3.45, 3.47, 43.58], [-4.46, 1.72, 42.8], [-2.43, 1.72, 42.04], [-4.46, 1.72, 40.57], [-2.43, 1.72, 39.79], [-3.45, 3.47, 39.02], [-2.43, 1.72, 37.55], [-3.45, 3.47, 36.77], [-4.46, 1.72, 36.0], [-3.45, 3.47, 34.53], [-4.46, 1.72, 33.76], [-2.43, 1.72, 32.98], [-4.46, 1.72, 31.48], [-2.44, 1.71, 30.78], [-3.44, 3.49, 29.94], [-2.45, 1.71, 28.52], [-3.45, 3.49, 27.81], [-4.46, 1.79, 26.85], [-2.43, 5.22, 46.63], [-0.41, 1.71, 45.78], [1.61, 5.22, 45.01], [-0.41, 1.72, 43.58], [1.61, 5.22, 42.8], [-2.43, 5.22, 42.04], [1.61, 5.22, 40.57], [-2.43, 5.22, 39.79], [-0.41, 1.72, 39.02], [-2.43, 5.22, 37.55], [-0.41, 1.72, 36.77], [1.61, 5.22, 36.0], [-0.41, 1.72, 34.53], [1.61, 5.22, 33.76], [-2.43, 5.22, 32.98], [1.61, 5.22, 31.5], [-2.42, 5.22, 30.78], [-0.41, 1.69, 29.95], [-2.39, 5.22, 28.48], [-0.42, 1.69, 27.82], [1.6, 5.21, 26.95], [0.6, 3.47, 46.63], [-0.41, 5.21, 45.78], [-1.42, 3.47, 45.01], [-0.41, 5.22, 43.58], [-1.43, 3.47, 42.8], [0.6, 3.47, 42.04], [-1.42, 3.47, 40.57], [0.6, 3.47, 39.79], [-0.41, 5.22, 39.02], [0.6, 3.47, 37.55], [-0.41, 5.22, 36.77], [-1.42, 3.47, 36.0], [-0.41, 5.22, 34.53], [-1.42, 3.47, 33.76], [0.6, 3.47, 32.98], [-1.42, 3.46, 31.48], [0.6, 3.48, 30.78], [-0.41, 5.22, 29.95], [0.58, 3.46, 28.53], [-0.37, 5.21, 27.77], [-1.41, 3.4, 26.86]], "relaxed_positions_A": [[-3.03, 3.55, 7.13], [-1.52, 2.68, 7.91], [-3.04, 5.22, 7.98], [-3.04, 1.75, 9.0], [-1.52, 4.39, 9.07], [-1.52, 0.91, 10.1], [-3.04, 3.47, 10.13], [-1.51, 2.63, 11.35], [-3.03, 5.25, 11.36], [-3.03, 1.75, 12.58], [-1.52, 4.38, 12.58], [-1.52, 0.88, 13.67], [-3.03, 3.5, 13.67], [-3.03, 5.26, 14.75], [-1.52, 2.63, 14.75], [-3.03, 1.75, 16.0], [-1.52, 4.38, 16.0], [-1.52, 0.88, 17.24], [-3.03, 3.5, 17.24], [-3.03, 5.26, 18.32], [-1.52, 2.63, 18.32], [-1.52, 4.38, 19.41], [-3.03, 1.75, 19.41], [-1.52, 0.88, 20.65], [-3.05, 3.5, 20.68], [-3.05, 5.22, 21.93], [-1.53, 2.64, 21.9], [-1.53, 4.38, 23.01], [-3.05, 1.74, 22.98], [-3.07, 3.46, 24.12], [-1.53, 0.93, 24.05], [-1.54, 2.76, 24.97], [0.0, 3.55, 7.13], [1.52, 2.68, 7.91], [-0.0, 5.22, 7.98], [-0.0, 1.75, 9.0], [1.52, 4.39, 9.07], [-4.55, 0.91, 10.1], [-0.0, 3.47, 10.13], [-4.55, 2.63, 11.35], [0.01, 5.25, 11.36], [0.0, 1.75, 12.58], [1.52, 4.38, 12.58], [-4.55, 0.88, 13.67], [0.0, 3.5, 13.67], [0.0, 5.26, 14.75], [-4.55, 2.63, 14.75], [0.0, 1.75, 16.0], [1.52, 4.38, 16.0], [-4.55, 0.88, 17.24], [0.0, 3.5, 17.24], [0.0, 5.26, 18.32], [-4.55, 2.63, 18.32], [1.52, 4.38, 19.41], [0.0, 1.75, 19.41], [-4.56, 0.88, 20.65], [-0.0, 3.5, 20.68], [-0.02, 5.22, 21.93], [1.5, 2.65, 21.9], [1.5, 4.39, 23.03], [-0.02, 1.74, 22.97], [0.0, 3.46, 24.1], [-4.57, 0.87, 24.02], [-4.58, 2.46, 24.96], [-2.41, 1.72, 46.6], [-3.42, 3.47, 45.76], [-4.43, 1.72, 44.98], [-3.42, 3.47, 43.56], [-4.44, 1.72, 42.78], [-2.41, 1.72, 42.01], [-4.43, 1.72, 40.54], [-2.41, 1.72, 39.77], [-3.42, 3.47, 39.0], [-2.41, 1.72, 37.52], [-3.42, 3.47, 36.75], [-4.43, 1.72, 35.98], [-3.42, 3.47, 34.5], [-4.43, 1.72, 33.73], [-2.41, 1.72, 32.96], [-4.43, 1.73, 31.47], [-2.42, 1.71, 30.71], [-3.42, 3.49, 29.91], [-2.43, 1.71, 28.49], [-3.42, 3.49, 27.73], [-4.44, 1.81, 26.84], [-2.41, 5.22, 46.6], [-0.39, 1.71, 45.76], [1.64, 5.22, 44.98], [-0.39, 1.72, 43.56], [1.63, 5.22, 42.78], [-2.41, 5.23, 42.01], [1.64, 5.22, 40.54], [-2.41, 5.22, 39.77], [-0.39, 1.72, 39.0], [-2.41, 5.22, 37.52], [-0.39, 1.72, 36.75], [1.64, 5.22, 35.98], [-0.39, 1.72, 34.5], [1.64, 5.22, 33.73], [-2.41, 5.22, 32.96], [1.64, 5.22, 31.48], [-2.4, 5.22, 30.71], [-0.39, 1.7, 29.92], [-2.35, 5.23, 28.46], [-0.39, 1.7, 27.76], [1.64, 5.21, 26.94], [0.63, 3.47, 46.6], [-0.39, 5.22, 45.76], [-1.4, 3.47, 44.98], [-0.39, 5.22, 43.56], [-1.4, 3.47, 42.78], [0.62, 3.47, 42.01], [-1.4, 3.47, 40.54], [0.62, 3.47, 39.77], [-0.39, 5.22, 39.0], [0.62, 3.47, 37.52], [-0.39, 5.22, 36.75], [-1.4, 3.47, 35.98], [-0.39, 5.22, 34.5], [-1.4, 3.47, 33.73], [0.62, 3.47, 32.96], [-1.4, 3.47, 31.47], [0.62, 3.48, 30.71], [-0.38, 5.22, 29.93], [0.59, 3.47, 28.5], [-0.35, 5.22, 27.68], [-1.41, 3.4, 26.85]], "largest_force_eV_per_A": 0.039}, "notes_on_the_results": {"warnings": ["LiRhO₂'s bare levels, and so the dipole, are those of its partly filled plane, and may be far from a real surface's. So may the line-up, where the crystals hardly bond."]}, "run_times": ["structure search with the learned potential PET-MAD and D3 (127 atoms): 298 s on 16 vCPUs (AMD EPYC).", "r²SCAN+rVV10 potentials and edges of a bulk crystal in our DFT code, 2 runs (3 to 4 atoms): 3 to 7 s each on 16 vCPUs (AMD EPYC).", "HSE06 band edges of a bulk crystal in our DFT code, 2 runs (3 to 4 atoms): 5 to 7 s each on 16 vCPUs (AMD EPYC, Intel Xeon).", "r²SCAN+rVV10 relaxation of a slab in our DFT code, 3 runs (63 to 127 atoms): 60 to 875 s each on 16 vCPUs (Intel Xeon).", "r²SCAN+rVV10 single point of a slab in our DFT code, 3 runs (63 to 127 atoms): 56 to 170 s each on 16 vCPUs (Intel Xeon)."]}